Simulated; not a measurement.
{"formula": "KFePt3O8", "space_group": "Cm", "property": "magnetic ground state among collinear orders", "method": {"name": "r²SCAN", "program": "dft", "known_error": "On insulators without a U in our tests, it told rightly whether a magnet has a net moment or is an antiferromagnet in 124 of 135, missed measured ordered moments by 0.4 μB on average, and gave an order to 9 of 22 that really have none. Its competing phases and elements may have used any of our builds. Put on one zero, their energies agreed within 0.13 meV per atom in nine of ten, but about one magnetic run in fifty ended in another state."}, "notes": ["The moments are spins alone, and a site's is that within a sphere whose radius is about 0.4 of its atom's shortest bond.", "A label such as O2 counts that element's sites, in the structure's order.", "The values with spin–orbit coupling rest on a further run, with no atom moved and the spins started along c. All the others leave it out."], "caution": "Some of these results are doubtful; see the notes after them.", "structure": {"cell": {"a": 13.96, "b": 3.115, "c": 9.652, "beta": 131.58}, "sites": [["K", "2a", 0, 0, 0], ["Fe", "2a", 0.3343, 0, 0.184], ["Pt", "2a", 0.1342, 0, 0.4623], ["Pt", "2a", 0.6581, 0, 0.8142], ["Pt", "2a", 0.8513, 0, 0.5297], ["O", "2a", 0.0402, 0, 0.7406], ["O", "2a", 0.2815, 0, 0.919], ["O", "2a", 0.3498, 0, 0.3992], ["O", "2a", 0.3347, 0, 0.6513], ["O", "2a", 0.6565, 0, 0.3481], ["O", "2a", 0.6092, 0, 0.565], ["O", "2a", 0.7057, 0, 0.0596], ["O", "2a", 0.9475, 0, 0.2572]], "relaxed_in": "r²SCAN", "starting_structure": "a guess, made by putting other elements into another crystal's structure, and relaxing or resizing it with learned potentials"}, "values": {"magnetic_order": "antiferromagnetic", "kind_of_order_is_decided_in_this_method": true, "net_moment_μB_per_formula_unit": 0.0, "site_moments_μB": {"Fe": [3.8, -3.8], "O2": [0.09, -0.09], "O3": [0.09, -0.09]}, "with_spin_orbit": {"sizes_of_spin_moments_μB": {"Fe": 3.8}}, "without_it_on_the_same_k_points": {"sizes_of_spin_moments_μB": {"Fe": 3.8}}, "list_of_orders": [{"order": "the ground state's order (spins opposed in all of the Fe–Fe pairs at 3.11 Å, half at 7.15 Å and half at 7.42 Å)", "energy_meV_per_magnetic_atom": -45}, {"order": "spins opposed in half of the Fe–Fe pairs at 3.11 Å, 3/4 at 7.15 Å and 1/4 at 7.42 Å", "energy_meV_per_magnetic_atom": -26}, {"order": "spins opposed in half of the Fe–Fe pairs at 3.11 Å, 3/4 at 7.15 Å and 3/4 at 7.42 Å", "energy_meV_per_magnetic_atom": -26}, {"order": "spins opposed in none of the Fe–Fe pairs at 3.11 Å, all at 7.15 Å and none at 7.42 Å", "energy_meV_per_magnetic_atom": -0.4}, {"order": "parallel spins", "energy_meV_per_magnetic_atom": 0}]}, "ground_state": {"method": "r²SCAN", "program": "dft", "energy_above_hull_meV_per_atom": 0}, "notes_on_the_results": {"notes": ["By their coarse meshes of k-points, the list's energies can be several meV off.", "The crystal's relaxation moved far from the starting structure.", "Spins are opposed in all of the Fe–Fe pairs at 3.12 Å. The spins form alternating (110) layers, 3.0 Å apart.", "This is the lowest state found from eight collinear starts. The list's distances and energies, per Fe, are from rougher runs with fewer k-points, on the structure relaxed from parallel spins. With the two compared states relaxed and with the full k-points, this state lies 49 meV per Fe below parallel spins. The list leaves out further states, from 0.0 up.", "Without a U, the gap in r²SCAN of a compound with moments on an open d shell can be several times too narrow."]}}